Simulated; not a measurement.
{"film": "amorphous In–Ga–Zn oxide (In:Ga:Zn = 1:3:2)", "defect": "an added H₂ molecule", "series": "H₂ molecules in amorphous In–Ga–Zn oxide (In:Ga:Zn = 1:3:2), from site to site", "method": "Plane-wave PAW DFT in our DFT code, at the one k-point (¼, ¼, ¼) and at the film's own fixed lattice. r²SCAN found the structures, with the middle of a smooth cutoff at 330 eV in the searches and then at 540 eV. HSE06, DD-PBE0 and HISS are single points at those structures, at 510 eV. DD-PBE0 has 1/ε∞ = 0.294 of exact exchange, by the film's calculated ε∞, and HISS is a double range-separated hybrid. An even number of electrons was relaxed without spin, and then tested for a lower magnetic state in r²SCAN, but in the hybrids only at saddles with a narrow gap. \"HSE06, relaxed\" is no single point, but has each structure converged again in HSE06. At each charge DFT relaxed starting structures about the site, and for a full shell that stayed there a learned potential proposed more. The lowest form at the site was taken, which needn't be the lowest in the cell. Where hops were searched, it then settled, step by step, into any lower minimum that it reaches with its electrons kept, either over less than 0.2 eV or, if that minimum is no hop away, by a way no higher than its lowest hop. Values are for the settled form unless they say otherwise. Only intact H₂ was searched, and a split pair may lie lower. Its turning is treated as a harmonic vibration, which is crude in a wide void. A hop moves an O or H by over 1.5 Å to another site, or changes what an H is bonded to. It keeps any trapped electrons at every minimum and saddle on its way, and in r²SCAN has a barrier back of at least 0.15 eV. Its barrier is r²SCAN's highest saddle over the start, with no zero-point energy or correction for images. Where it has several, those within 0.1 eV of that one were tested too, and some lower ones, as where its prefactor is large. Its rate adds the waiting time over any of them that lengthens the wait by a quarter or more in some method. An untested one may still be the slowest. A rate is along that one way, and counts no time in any minimum but the start. A hop's end may fall further. A single hop may be undone, so these aren't the activation energies of diffusion. Climbing-image nudged elastic bands (NEBs) ran towards the likeliest neighbouring minima. A saddle was sought at each hump, and any that converged was relaxed down both sides, until saddles, or NEBs with no hump, joined the two ends, or a few rounds had run. The lowest hops found are given, with each sort of end in turn. Rates are from harmonic transition-state theory with quantum modes and no thermal expansion, times Skodje and Truhlar's tunnelling factor for a parabolic barrier. A prefactor is one saddle's rate divided by exp(−barrier/kT), so it includes the zero-point energy, which the barrier leaves out. Every method's rate has r²SCAN's prefactor, in which any other mode within 15 cm⁻¹ of zero counts as 15. The modes are the whole cell's, at the lower cutoff. Structures and charges are r²SCAN's. In, Ga and Zn count as bonded to O within 2.65, 2.35 and 2.5 Å, and to H within 2.45, 2.2 and 2.25. A bond to O is broken or made if it passes that by 0.15 Å on both sides. Coordinates are in Å from the O, the vacant site, the H or the middle of two H.", "film's_making": "The film is modelled by 8 cubic, periodic and stoichiometric cells of 168 atoms, with no surface and no hydrogen of their own. A learned potential cooled each from a melt, at 10 K/ps from 1,900 to 700 K, at no pressure. r²SCAN relaxed the cells to zero pressure, though a cube keeps a shear stress of about 1 GPa, and aged them: it put a vacancy (neutral, and +2) or a proton at each O, or a hydride beside each metal atom, relaxed, undid that and relaxed again, and kept any form that was over 0.04 eV lower with no O–O or metal–metal bond. A wider search can still find lower ones. A sputtered or ALD film isn't made so, and its structure may differ.", "known_errors": "At 34 sites r²SCAN's search was repeated with twice the effort and another seed. Of their 50 lowest barriers, 37 stayed within 0.05 eV. The rest moved by a median of 24%, and three several-fold, mostly as the defect began in another form. At the full cutoff and with opposite finite differences, 12 hops' r²SCAN prefactors moved by 0.08 of a decade (root mean square; 20%), but the harmonic approximation itself wasn't tested. Converged again in cells eight times as large, in r²SCAN at the lower cutoff, 61 barriers moved by 0.10 eV (root mean square; 12% of their mean), and most where the defect rearranges the film widely. Nine more had saddles whose filled level lay over r²SCAN's conduction edge or within 0.3 eV of it, and at least four of those ionised. Even with their electrons kept at the defect, the nine fell by 25% on average (17% in HSE06 at those structures), and two by over 75%. At the same structures, 31 r²SCAN barriers differed in VASP by 0.05 eV (root mean square; 6%). Against the RPA at the same structures, 36 barriers of defects with H were on average 12% lower in r²SCAN, and 7 to 8% in HSE06 and DD-PBE0, while HISS's scattered by 12%. For 24 of bare vacancies, the root mean square difference was 5% in HSE06 and DD-PBE0, 10% in r²SCAN and 14% in HISS.", "lab_check": "We found no measured barrier or rate that is known to be this defect's, so these values are unchecked. Models of films' anneals and transistors' drift that were built on like calculations have missed their tests against measurements.", "cell": {"atoms": "In12 Ga36 Zn24 O96", "side_Å": 12.93, "film's_density_g/cm³": 5.48}, "site": "cell 7, site 107, an O that was chosen beside its cell's widest void", "charges": [{"charge": "0", "start": {"hydrogen_is": "H₂", "hydrogen": [{"nearest_O_Å": 2.254, "other_H_Å": 0.746, "Bader_charge_e": -0.04}, {"nearest_O_Å": 2.277, "other_H_Å": 0.746, "Bader_charge_e": 0.03}]}, "search": "66 relaxations at neighbouring places, 58 NEBs and 71 saddles", "hops": [{"hop": "from H₂ to one H on metal and a hydroxyl", "saddles_on_the_way": 2, "H_moves_Å": [3.94, 2.69], "film's_change": {"furthest_move": "Ga by 0.63 Å", "move_over_0.5_Å": "1 Ga"}, "saddle": {"its_unstable_mode_moves_most": "H", "hydrogen": [{"nearest_O_Å": 1.258, "next_O_Å": 2.75, "between_those_O_Å": 2.56, "nearest_O's_metals": "Ga at 1.87 Å (5 O), Ga at 1.90 Å (4 O), Zn at 2.16 Å (5 O)", "other_H_Å": 0.978, "Bader_charge_e": 0.41}, {"nearest_O_Å": 2.224, "its_metals": "Ga at 1.80 Å (4 O)", "other_H_Å": 0.978, "Bader_charge_e": -0.42}], "atoms_within_3.5_Å_of_the_moving_H_xyz": "H 0.00 0.00 0.00; H -0.28 0.83 -0.43; O 0.60 -0.94 0.58; Ga 1.98 0.19 1.21; Zn 1.64 -1.48 -1.24; Ga -1.14 1.47 -1.88; Ga -0.48 -2.09 1.58; O 2.70 0.08 -0.47; O -0.23 -1.99 -1.89; Zn -2.01 -1.57 -1.17; O 1.29 1.73 1.81; O -2.56 0.32 -1.38; O -1.16 -0.57 2.69; O -2.06 -2.29 0.62; Zn -0.43 1.49 2.76; O 0.27 1.08 -2.98", "imaginary_wavenumber_cm⁻¹": 711}, "end": {"hydrogen_is": "one H on metal and a hydroxyl", "hydrogen": [{"nearest_O_Å": 0.994, "next_O_Å": 2.64, "between_those_O_Å": 2.82, "nearest_O's_metals": "Ga at 1.91 Å (5 O), Ga at 1.95 Å (4 O), Zn at 2.29 Å (5 O)", "other_H_Å": 1.492, "Bader_charge_e": 0.58}, {"nearest_O_Å": 2.405, "its_metals": "Ga at 1.60 Å (3 O)", "other_H_Å": 1.492, "Bader_charge_e": -0.46}]}, "end_over_the_start_eV": {"r²SCAN": 0.43, "HSE06": 0.42, "DD-PBE0": 0.42, "HISS": 0.44, "HSE06, relaxed": 0.41}, "barrier_eV": {"r²SCAN": 0.61, "HSE06": 0.68, "DD-PBE0": 0.71, "HISS": 0.79, "HSE06, relaxed": 0.68}, "barrier's_range_across_methods": {"eV": 0.18, "percent_of_their_mean": 26}, "zero-point_change_eV": -0.02, "rates": {"100 °C": {"prefactor_THz": 1.9, "log10_of_the_rate_per_second": {"r²SCAN": 4.0, "HSE06": 3.1, "DD-PBE0": 2.7, "HISS": 1.5, "HSE06, relaxed": 3.1}, "range_in_decades": 2.5, "H's_rate_over_D's": 2.4}, "250 °C": {"prefactor_THz": 0.93, "log10_of_the_rate_per_second": {"r²SCAN": 6.1, "HSE06": 5.4, "DD-PBE0": 5.1, "HISS": 4.3, "HSE06, relaxed": 5.4}, "range_in_decades": 1.8, "H's_rate_over_D's": 2.2}, "400 °C": {"prefactor_THz": 0.6, "log10_of_the_rate_per_second": {"r²SCAN": 7.2, "HSE06": 6.7, "DD-PBE0": 6.5, "HISS": 5.8, "HSE06, relaxed": 6.7}, "range_in_decades": 1.4, "H's_rate_over_D's": 2.0}}}, {"hop": "from H₂ to one H on metal and a hydroxyl", "saddles_on_the_way": 1, "H_moves_Å": [1.55, 1.74], "film's_change": {"furthest_move": "In by 0.76 Å", "move_over_0.5_Å": "1 In, 1 Zn and 1 O", "bonds_broken": "1 Zn–O", "bonds_made": "3 In–O and 1 Zn–O"}, "saddle": {"its_unstable_mode_moves_most": "H", "hydrogen": [{"nearest_O_Å": 1.254, "next_O_Å": 2.74, "between_those_O_Å": 3.27, "nearest_O's_metals": "Ga at 1.91 Å (4 O), Zn at 2.09 Å (4 O), In at 2.20 Å (4 O)", "other_H_Å": 0.961, "Bader_charge_e": 0.4}, {"nearest_O_Å": 2.207, "its_metals": "Ga at 1.83 Å (4 O)", "other_H_Å": 0.961, "Bader_charge_e": -0.41}], "atoms_within_3.5_Å_of_the_moving_H_xyz": "H 0.00 0.00 0.00; H -0.21 -0.80 -0.49; O 0.14 0.97 0.79; In -1.98 0.86 1.37; Zn 1.26 -0.06 2.22; Ga -1.71 -1.73 -0.98; Ga 0.94 2.55 0.08; O -2.68 -0.54 0.11; O -0.40 -2.46 -2.07; O 0.51 -1.73 2.71; O -0.23 0.67 -3.19; Ga 0.31 -1.09 -3.12; Ga -0.98 2.23 -2.40; O 3.05 0.37 1.50", "imaginary_wavenumber_cm⁻¹": 682}, "end": {"hydrogen_is": "one H on metal and a hydroxyl", "hydrogen": [{"nearest_O_Å": 0.993, "next_O_Å": 2.85, "between_those_O_Å": 3.33, "nearest_O's_metals": "Ga at 1.91 Å (4 O), Zn at 2.10 Å (4 O)", "other_H_Å": 1.481, "Bader_charge_e": 0.57}, {"nearest_O_Å": 2.419, "its_metals": "Ga at 1.61 Å (4 O)", "other_H_Å": 1.481, "Bader_charge_e": -0.44}]}, "end_over_the_start_eV": {"r²SCAN": 0.58, "HSE06": 0.67, "DD-PBE0": 0.72, "HISS": 0.9, "HSE06, relaxed": 0.67}, "barrier_eV": {"r²SCAN": 0.79, "HSE06": 0.9, "DD-PBE0": 0.96, "HISS": 1.13, "HSE06, relaxed": 0.9}, "barrier's_range_across_methods": {"eV": 0.34, "percent_of_their_mean": 36}, "zero-point_change_eV": -0.07, "rates": {"100 °C": {"prefactor_THz": 24.0, "log10_of_the_rate_per_second": {"r²SCAN": 2.7, "HSE06": 1.2, "DD-PBE0": 0.4, "HISS": -1.9, "HSE06, relaxed": 1.2}, "range_in_decades": 4.6, "H's_rate_over_D's": 2.4}, "250 °C": {"prefactor_THz": 10.0, "log10_of_the_rate_per_second": {"r²SCAN": 5.4, "HSE06": 4.3, "DD-PBE0": 3.8, "HISS": 2.1, "HSE06, relaxed": 4.3}, "range_in_decades": 3.3, "H's_rate_over_D's": 2.2}, "400 °C": {"prefactor_THz": 6.1, "log10_of_the_rate_per_second": {"r²SCAN": 6.9, "HSE06": 6.0, "DD-PBE0": 5.6, "HISS": 4.3, "HSE06, relaxed": 6.0}, "range_in_decades": 2.5, "H's_rate_over_D's": 2.0}}}, {"hop": "H₂ moves to another place", "saddles_on_the_way": 2, "H_moves_Å": [5.91, 6.01], "film's_change": {"furthest_move": "O by 0.62 Å", "move_over_0.5_Å": "1 O"}, "saddle": {"its_unstable_mode_moves_most": "H", "hydrogen": [{"nearest_O_Å": 1.939, "other_H_Å": 0.747, "Bader_charge_e": 0.09}, {"nearest_O_Å": 2.125, "its_metals": "Ga at 2.13 Å (4 O)", "other_H_Å": 0.747, "Bader_charge_e": -0.12}], "atoms_within_3.5_Å_of_the_moving_H_xyz": "H 0.00 0.00 0.00; H 0.05 0.42 -0.61; O -1.46 -0.46 1.48; Ga -1.96 -0.78 -0.27; O 1.79 -0.52 1.40; Ga 0.16 -0.66 2.29; Ga 2.42 0.22 -0.22; O 1.56 1.39 -1.35; O -1.83 0.25 -1.87; O -1.14 -2.23 -1.14; O 2.32 -1.16 -1.46; Zn 1.62 0.13 -2.92", "imaginary_wavenumber_cm⁻¹": 329}, "end": {"hydrogen_is": "H₂", "hydrogen": [{"nearest_O_Å": 2.174, "its_metals": "Zn at 1.87 Å (3 O)", "other_H_Å": 0.78, "Bader_charge_e": -0.11}, {"nearest_O_Å": 1.789, "its_metals": "Zn at 1.98 Å (3 O)", "other_H_Å": 0.78, "Bader_charge_e": 0.12}]}, "end_over_the_start_eV": {"r²SCAN": 0.28, "HSE06": 0.28, "DD-PBE0": 0.26, "HISS": 0.24, "HSE06, relaxed": 0.27}, "barrier_eV": {"r²SCAN": 1.0, "HSE06": 1.03, "DD-PBE0": 1.03, "HISS": 1.04, "HSE06, relaxed": 1.03}, "barrier's_range_across_methods": {"eV": 0.04, "percent_of_their_mean": 4}, "zero-point_change_eV": 0.06, "rates": {"100 °C": {"prefactor_THz": 0.14, "log10_of_the_rate_per_second": {"r²SCAN": -2.4, "HSE06": -2.8, "DD-PBE0": -2.8, "HISS": -2.9, "HSE06, relaxed": -2.8}, "range_in_decades": 0.5, "H's_rate_over_D's": 1.1}, "250 °C": {"prefactor_THz": 0.19, "log10_of_the_rate_per_second": {"r²SCAN": 1.6, "HSE06": 1.3, "DD-PBE0": 1.3, "HISS": 1.3, "HSE06, relaxed": 1.3}, "range_in_decades": 0.4, "H's_rate_over_D's": 1.3}, "400 °C": {"prefactor_THz": 0.21, "log10_of_the_rate_per_second": {"r²SCAN": 3.8, "HSE06": 3.6, "DD-PBE0": 3.6, "HISS": 3.5, "HSE06, relaxed": 3.6}, "range_in_decades": 0.3, "H's_rate_over_D's": 1.3}}}], "notes": ["It also shifts to and from a neighbouring place, over less than 0.2 eV and with too low a barrier back to count as a hop."]}], "note_on_the_runs": "A run of rough relaxations has up to four, with the time of all and the steps of the longest.", "run_times": ["rough r²SCAN relaxations of a search, in our DFT code, 18 runs (170 atoms): 95 to 644 s each on 8 vCPUs (AMD EPYC, Intel Xeon).", "rough r²SCAN bands, with their saddles and descents, in our DFT code, 58 runs (170 atoms): 160 to 3,266 s each on 8 vCPUs (AMD EPYC, Intel Xeon).", "r²SCAN saddle search and single point, in our DFT code, 3 runs (170 atoms): 312 to 377 s each on 8 vCPUs (AMD EPYC).", "single points in HSE06, DD-PBE0, HISS, with the search for lower states, in our DFT code, 6 runs (170 atoms): 43 to 75 s each on one H200.", "HSE06 saddle search and single point, in our DFT code, 3 runs (170 atoms): 28 to 39 s each on one H200.", "r²SCAN relaxation and single point, in our DFT code, 3 runs (170 atoms): 245 to 297 s each on 8 vCPUs (AMD EPYC).", "HSE06 relaxation and single point, in our DFT code, 3 runs (170 atoms): 25 to 28 s each on one H200.", "the whole cell's rough r²SCAN force constants, by finite differences, in our DFT code, 4 runs (170 atoms): 184 to 213 s each on one H200."]}